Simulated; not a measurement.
{"property": "how strain changes a point defect's energies", "host": "monoclinic HfO2", "formula": "HfO2", "defect": "Si on a site of Hf paired with an interstitial N", "symbol": "Si_Hf–N_i", "method": "Plane-wave PAW DFT, in a supercell of 144 sites with one k-point away from Γ, Gaussian smearing of 0.01 eV and no symmetry, at 0 K and without vibrations, dispersion or spin–orbit coupling. Each charge starts from its own lowest site, structure and spin, which a search of many sites, rebonded shapes and random moves had found in r²SCAN and HSE06, without strain and with an older build. HSE06 relaxed the atoms to 0.005 eV/Å without strain, and to 0.01 at each strain of the series. DD-r²SCAN and r²SCAN each moved the atoms again, without strain. Each method has its own lattice and elastic constants, and its cutoff's middle is 510 eV in HSE06, 570 eV in DD-r²SCAN and 570 eV in r²SCAN. DD-r²SCAN is a dielectric-dependent global hybrid on r²SCAN, whose 22.0% of exact exchange is the inverse of r²SCAN's optical permittivity. Each relaxed cell was searched for lower electronic states, with an open shell's net spin held. A strained one starts from the unstrained structure and magnetic order, so another form may come lower under strain. Dipoles come from the stress less the perfect supercell's, averaged over the defect's own symmetry. Charged formation energies have Kumagai and Oba's correction, with r²SCAN's static permittivity and its slope in the strain. Their dipoles take the band edge's own slope, in place of the program's estimated offset.", "known_error": "Against measurements, and as a share of their mean size, HSE06 missed the volumes of 12 dopants in Si, Ge, GaAs and diamond by 20% on average, the pressure shifts of 16 levels in Si, Ge, GaAs and InP by 19%, and the traceless dipoles of 6 defects in Si and diamond by 26%, with every clear sign right. Most of those levels' shifts are largely the band's own. No other host was checked, and so no oxide or nitride.", "definitions": "Strain and stress are positive in tension. The conventional cell's a lies along x and its b in the plane of x and y, and tensors are listed as xx, yy, zz, yz, xz and xy. The elastic dipole is minus the formation energy's slope in the strain, with the atoms' chemical potentials fixed. The relaxation volume is that energy's slope in the pressure, where 1 Å³ is 6.24 meV/GPa. It's the crystal's change of volume at a fixed number of sites. An atom's listed neighbours are only its nearest, and may leave out bonds that are over about a tenth longer. A charged defect's values depend on where its electrons go, and have the Fermi level tied to the valence band's top unless they name the conduction band. Where a strain splits either edge, dipoles and slopes take its mean, while the series takes the highest valence state and the lowest conduction one. Under biaxial strain the crystal is a film on the named plane with a free face, and under uniaxial stress a bar along the named direction with free sides, both by linear elasticity. The values hold only for the printed form and its copies under the host's symmetry. Any form on an unlike site or along an unlike bond wasn't strained, though it can lie close in energy and have slopes of the other sign.", "notes": ["By the search it can also take the charge -3, +3 and +5, at which it wasn't strained.", "All the methods share a supercell and k-point that needn't have the host's symmetry. Where an unpaired electron has nearly equal orbitals to choose from, that can pick one or turn the dipole."], "host_crystal": {"space_group": "P2_1/c", "a_b_c_Å": {"HSE06": [5.127, 5.174, 5.302], "DD-r²SCAN": [5.102, 5.164, 5.274], "r²SCAN": [5.113, 5.182, 5.295]}, "β_in_HSE06_degrees": 99.6, "volume_per_atom_Å3": {"HSE06": 11.56, "DD-r²SCAN": 11.42, "r²SCAN": 11.53}, "bulk_modulus_GPa": {"HSE06": 209, "DD-r²SCAN": 202, "r²SCAN": 195}, "elastic_constants_in_HSE06_GPa": {"C11": 358, "C12": 180, "C13": 107, "C15": 45, "C22": 421, "C23": 174, "C25": -9, "C33": 305, "C35": 2, "C44": 97, "C46": -11, "C55": 101, "C66": 141}, "band_gap_eV": {"HSE06": 5.72, "DD-r²SCAN": 6.59, "r²SCAN": 4.59}, "gap_under_pressure_meV_per_GPa": {"HSE06": 0.4, "DD-r²SCAN": 7.8, "r²SCAN": 5.4}, "dipole_to_add_per_unit_charge_for_the_conduction_band_in_HSE06_eV": [0.9, 1.7, -2.1, 0.0, -2.7, 0.0]}, "states": [{"charge": 2, "net_spin_μB": 1, "structure_in_HSE06": {"point_group_within_0.04_Å": "1", "in_words": "One Si has 4 O at 1.63 to 1.85 Å and 1 N at 1.77 Å, and lies 0.79 Å from a site of Hf, which in the perfect crystal has 7 neighbours at a mean 2.15 Å. One N lies between the sites, with 2 O at 1.29 to 1.31 Å and 1 Si at 1.77 Å. The host's other largest moves are O by 0.46 Å and O by 0.36 Å. The largest moments, in μB, are 0.50 on N, 0.21 on O and 0.14 on O.", "nearest_atoms_Å": ["N 0.23 0.83 -0.21", "Si -0.23 -0.83 0.21", "O 1.30 1.29 0.34", "O -0.49 1.59 -1.00", "O 0.93 -1.73 -0.50", "O -1.64 -1.25 1.02", "O 0.56 -0.79 1.76", "O -1.17 -1.00 -1.37"]}, "Bader_charges_and_volumes_in_HSE06": "Si +3.29 e and 2.7 Å³; N +0.02 e and 7.8 Å³; the perfect host's Hf +2.77 e and 9.8 Å³; the perfect host's O -1.39 e and 12.5 Å³", "elastic_dipole_eV": {"HSE06": [0.1, 16.9, 10.5, -0.4, -3.4, 5.5], "DD-r²SCAN": [-1.2, 17.6, 8.4, -0.6, -3.5, 5.8], "r²SCAN": [-0.4, 17.7, 8.6, -0.7, -3.4, 5.6]}, "relaxation_volume_Å3": {"HSE06": 5.9, "DD-r²SCAN": 4.5, "r²SCAN": 5.1}, "relaxation_volume_with_the_Fermi_level_at_the_conduction_band_Å3": {"HSE06": 6.1, "DD-r²SCAN": 7.0, "r²SCAN": 6.9}, "slopes_of_the_formation_energy": {"meV_per_%_of_biaxial_strain": {"(0 0 1)": {"HSE06": -85, "DD-r²SCAN": -94, "r²SCAN": -102}}, "meV_per_%_of_strain_under_uniaxial_stress": {"[1 0 0]": {"HSE06": 61, "DD-r²SCAN": 72, "r²SCAN": 64}}}}, {"charge": 1, "net_spin_μB": 0, "structure_in_HSE06": {"point_group_within_0.1_Å": "1", "in_words": "One Si has 3 O at 1.61 to 1.65 Å and 1 N at 1.79 Å, and lies 0.80 Å from a site of Hf, which in the perfect crystal has 7 neighbours at a mean 2.15 Å. One N lies between the sites, with 2 O at 1.40 to 1.45 Å and 1 Si at 1.79 Å. The host's other largest moves are O by 0.49 Å and O by 0.42 Å.", "nearest_atoms_Å": ["Si -0.11 -0.88 -0.09", "N 0.11 0.88 0.09", "O 1.06 1.30 -0.84", "O 0.66 0.83 1.43", "O 1.42 -1.33 0.20", "O -0.76 -1.51 -1.45", "O -1.13 -1.51 1.03", "O -2.13 1.20 1.11"]}, "Bader_charges_and_volumes_in_HSE06": "Si +3.26 e and 3.0 Å³; N -0.40 e and 9.0 Å³", "elastic_dipole_eV": {"HSE06": [5.5, -1.4, 9.0, 0.8, -1.3, -2.5], "DD-r²SCAN": [5.7, -1.6, 9.2, 0.8, -1.6, -2.5], "r²SCAN": [5.9, -1.0, 9.0, 0.7, -1.5, -2.3]}, "relaxation_volume_Å3": {"HSE06": 5.0, "DD-r²SCAN": 6.0, "r²SCAN": 6.1}, "relaxation_volume_with_the_Fermi_level_at_the_conduction_band_Å3": {"HSE06": 5.0, "DD-r²SCAN": 7.3, "r²SCAN": 7.0}, "slopes_of_the_formation_energy": {"meV_per_%_of_biaxial_strain": {"(0 0 1)": {"HSE06": 38, "DD-r²SCAN": 42, "r²SCAN": 32}}, "meV_per_%_of_strain_under_uniaxial_stress": {"[1 0 0]": {"HSE06": -55, "DD-r²SCAN": -65, "r²SCAN": -63}}}}, {"charge": -1, "net_spin_μB": 0, "structure_in_HSE06": {"point_group_within_0.1_Å": "1", "in_words": "One Si has 3 O at 1.64 to 1.69 Å and 1 N at 1.76 Å, and lies 0.58 Å from a site of Hf, which in the perfect crystal has 7 neighbours at a mean 2.15 Å. One N has 1 O at 1.43 Å, 1 Si at 1.76 Å and 1 Hf at 2.23 Å, and lies 0.88 Å from a site of O, which in the perfect crystal has 4 neighbours at a mean 2.20 Å. One O has 1 N at 1.43 Å and 2 Hf at 2.06 to 2.09 Å, and lies 0.76 Å from a site of O, which in the perfect crystal has 4 neighbours at a mean 2.20 Å. The host's other largest moves are O by 0.52 Å.", "nearest_atoms_Å": ["N -0.47 -0.22 -0.38", "O -0.20 1.18 -0.33", "Si 0.69 -0.96 0.71", "O 1.26 -2.31 -0.03", "O 1.89 0.15 0.92", "O 0.79 -1.47 2.32", "Hf -2.09 1.63 0.37", "Hf 0.59 2.24 -1.95", "Hf -1.64 -0.58 -2.25", "O -1.21 -2.32 -1.19"]}, "Bader_charges_and_volumes_in_HSE06": "Si +3.23 e and 3.3 Å³; N -1.17 e and 12.4 Å³; O -0.95 e and 9.5 Å³", "elastic_dipole_eV": {"HSE06": [11.2, 11.7, 9.1, 0.4, -4.8, 8.8], "DD-r²SCAN": [12.9, 11.7, 12.5, 0.4, -5.4, 9.2], "r²SCAN": [12.7, 11.7, 12.0, 0.3, -5.0, 9.0]}, "relaxation_volume_Å3": {"HSE06": 8.5, "DD-r²SCAN": 11.1, "r²SCAN": 11.0}, "relaxation_volume_with_the_Fermi_level_at_the_conduction_band_Å3": {"HSE06": 8.5, "DD-r²SCAN": 9.9, "r²SCAN": 10.2}, "slopes_of_the_formation_energy": {"meV_per_%_of_biaxial_strain": {"(0 0 1)": {"HSE06": -162, "DD-r²SCAN": -143, "r²SCAN": -146}}, "meV_per_%_of_strain_under_uniaxial_stress": {"[1 0 0]": {"HSE06": -78, "DD-r²SCAN": -101, "r²SCAN": -96}}}}], "levels": [{"transition": "(+2/+1)", "above_the_valence_band_eV": {"HSE06": 2.35, "DD-r²SCAN": 2.75, "r²SCAN": 1.5}, "growth_of_its_distance_from_the_valence_band_meV_per_GPa": {"HSE06": -6, "DD-r²SCAN": 9, "r²SCAN": 6}, "growth_of_its_distance_from_the_conduction_band_meV_per_GPa": {"HSE06": 6, "DD-r²SCAN": -2, "r²SCAN": -1}}, {"transition": "(+1/-1)", "above_the_valence_band_eV": {"HSE06": 2.66, "DD-r²SCAN": 3.07, "r²SCAN": 1.82}, "growth_of_its_distance_from_the_valence_band_meV_per_GPa": {"HSE06": 11, "DD-r²SCAN": 16, "r²SCAN": 15}, "growth_of_its_distance_from_the_conduction_band_meV_per_GPa": {"HSE06": -11, "DD-r²SCAN": -8, "r²SCAN": -10}}], "agreement_of_the_methods": "Each of the defect's volumes and slopes has 3 methods. Of the 16 that aren't close to zero, they differ on the sign of 2 (the shift of (+2/+1) from the valence band and the shift of (+2/+1) from the conduction band), and their range is a median 23% of the largest size. They differ on the order of the charges' volumes.", "series_in_HSE06": {"hydrostatic_pressure": {"volume_change_%": [-1.5, 0.0, 1.5], "pressure_GPa": [3.05, 0.0, -3.16], "band_gap_eV": [5.732, 5.718, 5.723], "charge_+2": {"change_in_formation_energy_meV": [102, 0, -136], "the_same_at_the_conduction_band_meV": [129, 0, -126], "mean_distance_from_Si_to_its_3_nearest_O_Å": [1.678, 1.682, 1.685], "mean_distance_from_N_to_its_2_nearest_O_Å": [1.299, 1.3, 1.302]}, "charge_+1": {"change_in_formation_energy_meV": [102, 0, -100], "the_same_at_the_conduction_band_meV": [116, 0, -95], "mean_distance_from_Si_to_its_3_nearest_O_Å": [1.628, 1.631, 1.634], "mean_distance_from_N_to_its_2_nearest_O_Å": [1.419, 1.421, 1.424]}, "charge_-1": {"change_in_formation_energy_meV": [187, 0, -149], "mean_distance_from_Si_to_its_3_nearest_O_Å": [1.66, 1.661, 1.663], "mean_distance_from_N_to_its_1_nearest_O_Å": [1.423, 1.426, 1.43]}, "(+2/+1)_above_the_valence_band_eV": [2.346, 2.346, 2.381], "(+1/-1)_above_the_valence_band_eV": [2.699, 2.656, 2.631]}, "biaxial_strain_on_(0 0 1)": {"strain_%": [-2.0, -1.0, 0.0, 1.0, 2.0], "stress_GPa": [-8.91, -4.41, 0.0, 4.24, 8.28], "volume_change_per_unit_strain": 1.08, "band_gap_eV": [5.882, 5.782, 5.718, 5.67, 5.63], "rise_of_the_valence_top_beyond_its_mean_slope_meV": [-37, -8, 0, -7, -28], "charge_+2": {"change_in_formation_energy_meV": [23, 54, 0, -116, -284], "the_same_at_the_conduction_band_meV": [350, 181, 0, -213, -461], "mean_distance_from_Si_to_its_3_nearest_O_Å": [1.672, 1.677, 1.682, 1.685, 1.689], "mean_distance_from_N_to_its_2_nearest_O_Å": [1.295, 1.298, 1.3, 1.303, 1.305]}, "charge_+1": {"change_in_formation_energy_meV": [-166, -59, 0, 16, -6], "the_same_at_the_conduction_band_meV": [-2, 5, 0, -33, -94], "mean_distance_from_Si_to_its_3_nearest_O_Å": [1.623, 1.627, 1.631, 1.634, 1.637], "mean_distance_from_N_to_its_2_nearest_O_Å": [1.422, 1.422, 1.421, 1.421, 1.421]}, "charge_-1": {"change_in_formation_energy_meV": [264, 145, 0, -173, -372], "mean_distance_from_Si_to_its_3_nearest_O_Å": [1.663, 1.661, 1.661, 1.662, 1.664], "mean_distance_from_N_to_its_1_nearest_O_Å": [1.425, 1.425, 1.426, 1.429, 1.432]}, "(+2/+1)_above_the_valence_band_eV": [2.157, 2.233, 2.346, 2.478, 2.625], "(+1/-1)_above_the_valence_band_eV": [2.871, 2.758, 2.656, 2.562, 2.473], "notes": ["At +2%, the two levels of the charge +1 are in reverse order, so it isn't stable at any Fermi level there."]}, "uniaxial_stress_along_[1 0 0]": {"strain_%": [-1.0, 0.0, 1.0], "stress_GPa": [-2.48, 0.0, 2.59], "volume_change_per_unit_strain": 0.49, "band_gap_eV": [5.737, 5.718, 5.7], "charge_+2": {"change_in_formation_energy_meV": [-61, 0, 54], "the_same_at_the_conduction_band_meV": [-24, 0, 17], "mean_distance_from_Si_to_its_3_nearest_O_Å": [1.68, 1.682, 1.684], "mean_distance_from_N_to_its_2_nearest_O_Å": [1.3, 1.3, 1.3]}, "charge_+1": {"change_in_formation_energy_meV": [58, 0, -56], "the_same_at_the_conduction_band_meV": [77, 0, -74], "mean_distance_from_Si_to_its_3_nearest_O_Å": [1.629, 1.631, 1.632], "mean_distance_from_N_to_its_2_nearest_O_Å": [1.421, 1.421, 1.421]}, "charge_-1": {"change_in_formation_energy_meV": [79, 0, -74], "mean_distance_from_Si_to_its_3_nearest_O_Å": [1.663, 1.661, 1.66], "mean_distance_from_N_to_its_1_nearest_O_Å": [1.425, 1.426, 1.427]}, "(+2/+1)_above_the_valence_band_eV": [2.465, 2.346, 2.236], "(+1/-1)_above_the_valence_band_eV": [2.667, 2.656, 2.647]}}, "run_times": ["HSE06 relaxation and search for lower states of the perfect supercell, in the DFT code (144 atoms): 42 s on one H200.", "HSE06 relaxation and search for lower states, in the DFT code, 3 runs (145 atoms): 39 to 45 s each on one H100.", "HSE06 relaxations and searches for lower states under strain of the perfect supercell, in the DFT code, 2 runs (144 atoms): 76 to 92 s each on one H200.", "HSE06 relaxations and searches for lower states under strain of the perfect supercell, in the DFT code (144 atoms): 138 s on one H100.", "HSE06 relaxations and searches for lower states under strain, in the DFT code, 3 runs (145 atoms): 248 to 294 s each on one H100.", "DD-r²SCAN relaxation and search for lower states of the perfect supercell, in the DFT code (144 atoms): 56 s on one H200.", "DD-r²SCAN relaxation and search for lower states, in the DFT code, 3 runs (145 atoms): 59 to 76 s each on one H100.", "r²SCAN relaxation and search for lower states of the perfect supercell, in the DFT code (144 atoms): 178 s on 16 vCPUs (AMD EPYC).", "r²SCAN relaxation and search for lower states, in the DFT code, 3 runs (145 atoms): 184 to 251 s each on 16 vCPUs (AMD EPYC)."]}